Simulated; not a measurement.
{"formula": "Y3Mg3PtGe2", "space_group": "P-62m", "property": "orbital make-up of the electronic states", "method": {"name": "r²SCAN, with Löwdin's projections of the states", "program": "our DFT code", "known_error": "In our tests on 61 crystals, our DFT code and VASP agreed within 0.05 eV on a centre and 1 point on a share nine times in ten, but another choice of orbitals often changes a share by 10 to 60% of itself, and typically moves a centre by 0.1 eV, or by 0.3 for an early metal's d and 0.7 for a metal's p."}, "notes": ["Our DFT code projects the states on free atoms' orbitals, made orthogonal by Löwdin's method, and our own script averages over energy, so counts and shares are approximate.", "A shell's centre is the mean energy of the middle 80% of its filled states, over all its element's atoms, and its marks are the means around their 10% and 90% points. Its count includes its share of the bonds, so a formally empty shell has one too.", "Energies are from the Fermi level, and states are counted down to −12 eV, or −17 for Y 4d, Ge 4s and Ge 4p. A shell may have gaps between its marks, so its centre is a mean and needn't be a level. Weight in a distant band can pull a mark far out, and the centre too.", "Densities of states are of both spins, and are converged to about 5%, except beside narrow peaks and in dips. Those at the Fermi level are averaged over about 0.1 eV, so beside a steep edge they take in its tail.", "The rest of the states lies in shells that aren't named, such as most elements' outer s, or in no orbital, as between the atoms. Most metals' empty p shells aren't projected on, so their neighbours' counts and shares take in part of that weight.", "The d shell of Y is wide enough to take in part of the neighbours' states, so its weight in the filled states and at the Fermi level can be too high.", "These states are calculated without spin–orbit coupling, which would split Pt 5d."], "values": {"filled_shells": {"Y 4d": {"electrons_per_atom": 2.2, "centre_eV": -2.05, "lower_mark_eV": -5.9, "upper_mark_eV": -0.4}, "Pt 5d": {"electrons_per_atom": 9.2, "centre_eV": -3.31, "lower_mark_eV": -4.0, "upper_mark_eV": -2.5}, "Ge 4s": {"electrons_per_atom": 1.4, "centre_eV": -8.55, "lower_mark_eV": -9.1, "upper_mark_eV": -6.2}, "Ge 4p": {"electrons_per_atom": 3.6, "centre_eV": -2.23, "lower_mark_eV": -4.0, "upper_mark_eV": -1.0}}, "states_at_the_fermi_level_per_eV_per_atom": 0.29, "mean_states_per_eV_per_atom_in_ranges_from_the_fermi_level": {"−1.5 to 0 eV": 0.51, "−0.3 to 0 eV": 0.39, "0 to 0.3 eV": 0.29, "0 to 1.5 eV": 0.43}, "shares_at_the_fermi_level_percent": {"Y 4d": 50, "Ge 4p": 14, "Pt 5d": 3, "the rest": 33}, "states_at_the_fermi_level_per_eV_per_atom_of_its_element": {"Y 4d": 0.44, "Pt 5d": 0.083, "Ge 4s": 0.003, "Ge 4p": 0.18}}, "structure": {"cell": {"a": 7.262, "c": 4.262}, "sites": [["Y", "3f", 0.4133, 0, 0], ["Mg", "3g", 0.7614, 0, 0.5], ["Pt", "1a", 0, 0, 0], ["Ge", "2d", "1/3", "2/3", 0.5]], "relaxed_in": "r²SCAN", "starting_structure": "a guess, made by putting other elements into another crystal's structure, and relaxing or resizing it with learned potentials"}, "ground_state": {"method": "r²SCAN", "program": "our DFT code", "energy_above_hull_meV_per_atom": 0, "magnetic_order": "none"}, "notes_on_the_results": {"notes": ["Within 1.5 eV of the Fermi level the density of states, per eV and atom and averaged over about 0.1 eV, is highest (0.91) at −1.45 eV. It stays above half of that from −1.68 to −1.23 eV, which reaches beyond those 1.5 eV. Within 1.5 eV of the Fermi level it is lowest (0.16) at +0.45 eV."]}, "run_times": {"this_property": ["Our DFT code, r²SCAN single point with density of states (9 atoms, 288 k-points, 1,936-point k-mesh for the density of states): 24 s on 16 vCPUs (AMD EPYC)."]}}